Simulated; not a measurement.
{"material": "P-31m Ta₂N(10-10) on Pnma LaGaO₃(110)", "family": "metals on semiconductors and insulators", "design": {"substrate": "LaGaO3", "film": "Ta2N", "fit": 1}, "method": "One abrupt interface between two stoichiometric slabs in vacuum, at 0 K, with the film strained to the substrate. Indices are on the axes of each space group's standard setting. Each crystal was relaxed beforehand in r²SCAN+rVV10 in VASP. The learned potential PET-MAD ranked its faces and endings, and with D3 chose the arrangement, and but for magnetic metals and some other magnets set the film's thinning and inner displacements and each slab's far face, which DFT holds as they are. r²SCAN+rVV10 in our DFT code (PAW, 480 eV, dipole correction) relaxed up to 6 Å on each side of the interface, and the same atoms of each slab alone, for up to three pairs of endings. The values are those of the pair with the highest work of separation less the cost of its two cuts, which is the potential's less what the bare slabs gain in DFT. Band edges are those of the unstrained bulk crystals in HSE06, plus any spin–orbit shift from r²SCAN in VASP, lined up by the atoms' potentials in each slab's middle, and followed to the interface along any field there.", "check_against_measurements": {"summary": "The barriers were compared with published measurements on 249 pairs, whatever face was measured and with a pair's two barriers related by its measured gap, and were 0.45 eV off for electrons and 0.53 for holes (root mean square), with the largest misses on wide gaps. Their differences between two substrates under one metal beat predicting none, though for electrons only narrowly without the gaps of over 5 eV, but those between two metals on one substrate didn't: they were 0.44 eV off against 0.38, though 70% of those measured at 0.2 eV or more had the right sign. The works were compared with those of 62 pairs, mostly from liquid drops on ceramics or glass and then raised by 28% (the median by which the solid metals' calculated surface energies exceed their liquids' measured surface tensions), and were 0.76 J/m² too high on average, most of all on nitrides, SiC and diamond, and their differences were worse than predicting none (1.04 against 0.54 J/m²). The dipole is unchecked. Where two metals' barriers were calculated to differ by 0.65 eV or more, the measured difference was typically a third of that, so a ranking of metals is the calculation's, and may not hold in real contacts. The 25 electron barriers that were calculated at 0.6 eV or less, with 1.5 eV or more for holes, were 0.5 eV too low on average. About a fifth of the library was added after this comparison: most of its magnets, ordered alloys and semimetals, every crystal of over 24 atoms, and those with Pr, Nd or a noble gas. Eleven electron barriers with those metals, seven of them Cr's, were then 0.77 eV off, or 0.43 without Cr on BN, which was 2.2 eV too low. Three more were stopped unfinished.", "properties": {"electron barrier": {"bar": "missed, with an error in a change of substrate of 0.63 eV, against a bar of 0.40 and 1.31 for predicting no change", "least_change_taken_as_resolved": "0.65 eV"}, "hole barrier": {"bar": "missed, with an error in a change of substrate of 0.80 eV, against a bar of 0.40 and 1.71 for predicting no change", "least_change_taken_as_resolved": "0.8 eV"}}, "failed": {"a barrier's change between two metals on one substrate": "an error of 0.44 eV, against a bar of 0.40 and 0.38 for predicting no change", "work of separation": "an error in a change of 1.04 J/m², against a bar of 0.45 and 0.54 for predicting no change"}}, "known_limit": "Against measurements of liquid metals on crystals with a gap, this method's works of separation did worse than predicting no change. They are those of ideal, clean faces, and can be many times the measured ones, above all on diamond, SiC and nitrides.", "warnings": ["Nothing tests how far the two crystals would react in time, or whether this interface could be grown. Other faces, endings or oxygen contents can give very different values."], "caution": "Some of these results are doubtful; see the notes after them.", "substrate": {"formula": "LaGaO3", "space_group": "Pnma", "lattice_lengths_A": [5.491, 7.771, 5.51], "face": "(110)", "cells_in_the_ending": 1, "outer_planes_before_relaxing": "LaO, O₂ at 0.3 Å, Ga₂ at 1.4 Å, LaO₃ at 2.4 Å (the cut goes through a plane of LaO₃, and leaves it partly filled, with LaO)", "on_the_relaxed_bare_face": "each element's outermost atom lies at a depth of 0.0 Å for O, 0.1 Å for La and 1.1 Å for Ga", "hse06_gap_eV": 5.5, "r2scan_rvv10_gap_without_spin_orbit_coupling_eV": 4.46, "spin_orbit_coupling_included": true, "bare_ionisation_energy_eV": 7.08, "bare_electron_affinity_eV": 1.58}, "film": {"formula": "Ta2N", "space_group": "P-31m", "lattice_lengths_A": [5.279, 5.279, 4.923], "face": "(10-10)", "cells_in_the_ending": 1, "outer_planes_before_relaxing": "Ta₂N, Ta₂N at 1.5 Å", "on_the_relaxed_bare_face": "each element's outermost atom lies at a depth of 0.0 Å for N and 0.1 Å for Ta", "note": "The lattice lengths are the unstrained crystal's, and the bare levels the strained film's.", "bare_work_function_eV": 4.19}, "fit": "2 cells of Ta₂N(10-10) on 1 of LaGaO₃(110), with [1-210] along [001], in 52.4 Å² and 144 atoms; the film is strained by +4.4% and −3.4% in the plane and +0.4% along its normal", "values": {"electron_barrier_eV": 1.29, "hole_barrier_eV": 4.22, "work_of_separation_J_per_m2": 2.76, "shortest_distance_across_A": 1.96, "interface_dipole_eV": 1.32}, "standard_errors": {"work_of_separation_J_per_m2": 0.04, "electron_barrier_eV": 0.07, "hole_barrier_eV": 0.07, "interface_dipole_eV": 0.33, "shortest_distance_across_A": 0.03}, "definitions": {"electron_barrier_eV": "The substrate's conduction edge less the Fermi level.", "hole_barrier_eV": "The Fermi level less the substrate's valence edge.", "work_of_separation_J_per_m2": "The energy to part the interface into two relaxed slabs, with the film still strained.", "shortest_distance_across_A": "The shortest distance between an atom of the substrate and one of the film.", "interface_dipole_eV": "How far joining raises the film's levels against the substrate's, from where a common vacuum level puts them.", "standard_errors": "Rough allowances for tied endings, a field in a slab, charge in r²SCAN's bands or a semimetal's gap on the k-mesh. They aren't statistical, and leave out the method's own error."}, "search": ["the learned potential PET-MAD, with D3's dispersion, relaxed 48 placings of 3 pairs of endings, and has a work of separation of 2.80 J/m² for this one", "LaGaO₃ ends, before relaxing and in one cell of its face, in LaO, O₂ at 0.3 Å, Ga₂ at 1.4 Å, LaO₃ at 2.4 Å (the cut goes through a plane of LaO₃, and leaves it partly filled, with LaO)", "Ta₂N ends, before relaxing and in one cell of its face, in Ta₂N, Ta₂N at 1.5 Å"], "other_endings": ["in the same DFT with LaGaO₃ ending in LaO₂, O at 0.3 Å, Ga₂ at 1.2 Å, LaO₃ at 2.2 Å (the cut goes through a plane of La₂O₅, and leaves it partly filled, with LaO₂), which ranks 0.01 J/m² behind: electron barrier 1.25 eV, hole barrier 4.26 eV, dipole +1.40 eV and work of separation 2.68 J/m², with a bare ionisation energy of 7.04 eV for LaGaO₃ and Ta–O nearest across (its joined cell's furthest atom, of O, moved 1.21 Å; less sure, for a rearranged joined cell and the start of a reaction or of mixing)", "in the same DFT with LaGaO₃ ending in LaO₂, O at 0.4 Å, Ga₂ at 1.2 Å, LaO₃ at 2.2 Å (the cut goes through a plane of La₂O₅, and leaves it partly filled, with LaO₂), which ranks 0.01 J/m² behind: electron barrier 1.42 eV, hole barrier 4.09 eV, dipole +1.98 eV and work of separation 2.72 J/m², with a bare ionisation energy of 6.29 eV for LaGaO₃ and Ta–O nearest across (its joined cell's furthest atom, of Ga, moved 2.79 Å; less sure, for a rearranged joined cell and the start of a reaction or of mixing)", "another pair of endings ties with the first, in this ranking or in the potential's alone, so its values could have come first"], "bonding": "shortest distance across 1.96 Å (Ta–O, the film's atom first); contacts within 1.17 times their covalent radii and 0.7 Å of both atoms' shortest: Ta–O 7.6 per nm² at 1.96–2.14 Å, N–La 1.9 per nm² at 2.45 Å", "structure": {"cell_A": [[5.51, 0.0, 0.0], [0.0, 9.515, 0.0], [0.0, 0.0, 48.0]], "symbols": "O La O O Ga Ga O La O O O O La O Ga Ga O La O O O O La O Ga Ga O La O O O O La O Ga Ga O La O O O O La O Ga Ga O La O O O O La O Ga Ga O La O O O O La O Ga Ga O La O O O O La O Ga Ga O La O O O O La O Ga Ga O O La O Ta Ta N Ta Ta N Ta Ta N Ta Ta N Ta Ta N Ta Ta N Ta Ta N Ta Ta N Ta Ta N Ta Ta N Ta Ta N Ta Ta N Ta Ta N Ta Ta N Ta Ta N Ta Ta N Ta Ta N Ta Ta N", "substrate_atoms": 90, "positions_from_the_learned_potential_A": [[4.76, 4.14, 7.26], [0.14, 6.25, 7.13], [2.41, 6.04, 6.99], [4.61, 8.41, 7.07], [3.1, 4.71, 8.05], [5.48, 9.45, 8.25], [4.12, 5.89, 9.15], [2.92, 7.91, 9.07], [1.24, 1.1, 8.89], [3.03, 3.27, 9.26], [0.55, 7.94, 9.26], [4.08, 0.53, 9.35], [0.02, 3.22, 9.3], [1.29, 5.3, 9.35], [0.04, 6.35, 10.39], [2.73, 1.59, 10.2], [4.1, 7.42, 11.2], [5.49, 0.0, 11.42], [1.48, 2.62, 11.37], [5.12, 4.75, 11.45], [2.37, 0.03, 11.41], [4.23, 2.11, 11.48], [2.72, 4.79, 11.46], [1.33, 6.92, 11.71], [2.76, 7.94, 12.55], [0.0, 3.18, 12.55], [4.28, 8.88, 13.38], [2.78, 1.53, 13.57], [1.23, 4.29, 13.62], [3.14, 6.33, 13.63], [0.38, 1.63, 13.71], [3.99, 3.66, 13.71], [0.03, 6.42, 13.77], [1.52, 8.58, 13.95], [0.0, 0.01, 14.79], [2.76, 4.77, 14.79], [3.99, 0.95, 15.62], [5.48, 3.11, 15.81], [1.52, 5.88, 15.86], [5.13, 7.91, 15.87], [2.37, 3.21, 15.95], [4.28, 5.24, 15.96], [2.73, 8.01, 16.01], [1.23, 0.65, 16.2], [2.76, 1.59, 17.03], [0.0, 6.35, 17.03], [4.28, 2.54, 17.87], [2.78, 4.69, 18.05], [1.23, 7.46, 18.11], [3.14, 9.49, 18.11], [0.38, 4.79, 18.19], [3.99, 6.82, 18.2], [0.03, 0.08, 18.25], [1.52, 2.24, 18.44], [0.0, 3.18, 19.27], [2.76, 7.94, 19.27], [3.99, 4.12, 20.11], [5.48, 6.28, 20.3], [1.52, 9.05, 20.35], [5.13, 1.56, 20.35], [2.37, 6.38, 20.44], [4.28, 8.41, 20.44], [2.73, 1.66, 20.49], [1.23, 3.82, 20.68], [2.72, 4.77, 21.48], [0.0, 0.01, 21.48], [4.14, 5.76, 22.48], [2.8, 7.92, 22.55], [1.25, 1.09, 22.61], [3.09, 3.19, 22.66], [0.38, 7.98, 22.66], [4.03, 0.56, 22.67], [0.01, 3.21, 22.73], [1.38, 5.31, 22.84], [0.02, 6.37, 23.69], [2.77, 1.62, 23.83], [4.28, 7.46, 24.8], [0.02, 0.08, 24.69], [1.42, 2.66, 24.81], [5.16, 4.79, 24.96], [2.47, 9.48, 24.74], [4.3, 2.16, 24.93], [2.71, 4.67, 24.83], [1.56, 6.83, 24.92], [2.63, 8.04, 25.86], [0.02, 3.04, 26.17], [2.0, 5.01, 27.24], [3.37, 7.4, 27.39], [5.46, 6.39, 26.79], [0.93, 8.66, 26.85], [1.04, 8.86, 40.86], [3.0, 1.33, 40.86], [4.77, 0.34, 41.01], [0.21, 1.55, 39.49], [3.82, 8.64, 39.49], [2.02, 7.48, 39.54], [2.92, 1.55, 37.93], [1.11, 8.65, 37.93], [4.77, 0.34, 37.97], [3.86, 8.66, 36.42], [0.17, 1.54, 36.42], [2.02, 0.34, 36.41], [2.94, 1.55, 34.89], [1.09, 8.65, 34.89], [4.77, 7.48, 34.89], [0.17, 1.54, 33.36], [3.85, 8.66, 33.37], [2.01, 0.33, 33.37], [1.12, 8.63, 31.86], [2.92, 1.55, 31.87], [4.78, 0.33, 31.83], [0.18, 1.56, 30.3], [3.87, 8.64, 30.33], [2.04, 7.51, 30.21], [3.0, 1.35, 28.96], [1.03, 8.85, 28.8], [4.75, 0.35, 28.83], [1.04, 4.11, 40.86], [3.0, 6.09, 40.86], [4.77, 5.1, 41.01], [0.21, 6.31, 39.49], [3.82, 3.88, 39.49], [2.02, 2.72, 39.54], [2.92, 6.3, 37.93], [1.11, 3.89, 37.93], [4.77, 5.1, 37.97], [3.86, 3.9, 36.42], [0.17, 6.29, 36.42], [2.02, 5.1, 36.41], [2.94, 6.31, 34.89], [1.09, 3.89, 34.89], [4.77, 2.72, 34.89], [0.18, 6.3, 33.34], [3.86, 3.9, 33.35], [2.01, 5.1, 33.37], [1.11, 3.91, 31.83], [2.93, 6.31, 31.85], [4.76, 5.09, 31.8], [0.17, 6.33, 30.27], [3.85, 3.86, 30.28], [1.99, 2.73, 30.25], [2.88, 6.08, 28.88], [1.04, 3.97, 28.79], [4.74, 5.07, 28.78]], "relaxed_positions_A": [[4.76, 4.14, 7.26], [0.14, 6.25, 7.13], [2.41, 6.04, 6.99], [4.61, 8.41, 7.07], [3.1, 4.71, 8.05], [5.48, 9.45, 8.25], [4.12, 5.89, 9.15], [2.92, 7.91, 9.07], [1.24, 1.1, 8.89], [3.03, 3.27, 9.26], [0.55, 7.94, 9.26], [4.08, 0.53, 9.35], [0.02, 3.22, 9.3], [1.29, 5.3, 9.35], [0.04, 6.35, 10.39], [2.73, 1.59, 10.2], [4.1, 7.42, 11.2], [5.49, 0.0, 11.42], [1.48, 2.62, 11.37], [5.12, 4.75, 11.45], [2.37, 0.03, 11.41], [4.23, 2.11, 11.48], [2.72, 4.79, 11.46], [1.33, 6.92, 11.71], [2.76, 7.94, 12.55], [0.0, 3.18, 12.55], [4.28, 8.88, 13.38], [2.78, 1.53, 13.57], [1.23, 4.29, 13.62], [3.14, 6.33, 13.63], [0.38, 1.63, 13.71], [3.99, 3.66, 13.71], [0.03, 6.42, 13.77], [1.52, 8.58, 13.95], [0.0, 0.01, 14.79], [2.76, 4.77, 14.79], [3.99, 0.95, 15.62], [5.48, 3.11, 15.81], [1.52, 5.88, 15.86], [5.13, 7.91, 15.87], [2.37, 3.21, 15.95], [4.28, 5.24, 15.96], [2.73, 8.01, 16.01], [1.23, 0.65, 16.2], [2.76, 1.59, 17.03], [0.0, 6.35, 17.03], [4.28, 2.54, 17.87], [2.78, 4.69, 18.05], [1.23, 7.46, 18.11], [3.14, 9.49, 18.11], [0.38, 4.79, 18.19], [3.99, 6.82, 18.2], [0.03, 0.08, 18.25], [1.52, 2.24, 18.44], [0.0, 3.18, 19.27], [2.76, 7.94, 19.27], [3.99, 4.12, 20.11], [5.48, 6.28, 20.3], [1.52, 9.05, 20.35], [5.13, 1.56, 20.35], [2.37, 6.38, 20.44], [4.28, 8.41, 20.44], [2.73, 1.66, 20.49], [1.23, 3.82, 20.68], [2.73, 4.77, 21.5], [0.0, 0.01, 21.5], [4.16, 5.77, 22.44], [2.79, 7.91, 22.58], [1.25, 1.09, 22.59], [3.11, 3.18, 22.64], [0.37, 7.97, 22.65], [4.01, 0.54, 22.65], [0.01, 3.22, 22.75], [1.4, 5.31, 22.83], [0.01, 6.36, 23.7], [2.78, 1.62, 23.84], [4.24, 7.45, 24.79], [0.0, 0.07, 24.7], [1.44, 2.66, 24.78], [5.14, 4.8, 24.91], [2.46, 9.47, 24.72], [4.33, 2.15, 24.92], [2.7, 4.67, 24.88], [1.53, 6.84, 24.9], [2.59, 8.04, 25.87], [0.05, 3.05, 26.2], [2.03, 5.11, 27.19], [3.3, 7.53, 27.46], [5.41, 6.4, 26.82], [0.87, 8.68, 26.81], [1.09, 8.86, 40.82], [3.05, 1.33, 40.83], [4.82, 0.34, 40.97], [0.26, 1.55, 39.46], [3.88, 8.64, 39.45], [2.07, 7.48, 39.51], [2.97, 1.55, 37.89], [1.16, 8.65, 37.89], [4.82, 0.34, 37.93], [3.91, 8.66, 36.39], [0.23, 1.54, 36.39], [2.07, 0.34, 36.37], [2.99, 1.55, 34.85], [1.15, 8.65, 34.86], [4.83, 7.48, 34.85], [0.21, 1.54, 33.34], [3.92, 8.67, 33.35], [2.06, 0.34, 33.35], [1.18, 8.65, 31.81], [2.95, 1.56, 31.82], [4.81, 0.33, 31.81], [0.2, 1.57, 30.28], [3.93, 8.63, 30.29], [2.08, 7.53, 30.21], [3.03, 1.4, 28.96], [1.08, 8.83, 28.76], [4.79, 0.35, 28.86], [1.09, 4.11, 40.82], [3.05, 6.09, 40.83], [4.82, 5.1, 40.97], [0.26, 6.31, 39.46], [3.88, 3.88, 39.45], [2.07, 2.72, 39.51], [2.97, 6.3, 37.89], [1.16, 3.89, 37.89], [4.82, 5.1, 37.93], [3.91, 3.9, 36.39], [0.23, 6.29, 36.39], [2.07, 5.1, 36.37], [2.99, 6.31, 34.85], [1.15, 3.89, 34.86], [4.83, 2.72, 34.85], [0.23, 6.31, 33.32], [3.92, 3.9, 33.33], [2.07, 5.1, 33.34], [1.18, 3.92, 31.77], [2.98, 6.32, 31.81], [4.81, 5.1, 31.79], [0.2, 6.34, 30.24], [3.92, 3.87, 30.26], [2.03, 2.74, 30.24], [2.85, 6.06, 28.89], [1.11, 3.93, 28.72], [4.76, 5.1, 28.8]], "largest_force_eV_per_A": 0.028}, "notes_on_the_results": {"warnings": ["LaGaO₃'s bare levels, and so the dipole, are those of its partly filled plane, and may be far from a real surface's. So may the line-up, where the crystals hardly bond.", "The joined cell has rearranged, moving an atom of O in LaGaO₃ by 1.3 Å, and another search could end elsewhere.", "The crystals have begun to react or mix, and the values include that. These atoms have lost at least half of their shortest bonds to their own crystal, and are bonded to the other: 1 O of LaGaO₃ (from Ga to Ta)."]}, "run_times": ["structure search with the learned potential PET-MAD and D3 (144 atoms): 629 s on 16 vCPUs (AMD EPYC).", "r²SCAN+rVV10 potentials and edges of a bulk crystal in our DFT code (20 atoms): 6 s on 16 vCPUs (AMD EPYC).", "HSE06 band edges of a bulk crystal in our DFT code (20 atoms): 12 s on 60 vCPUs (AMD EPYC).", "r²SCAN+rVV10 relaxation of a slab in our DFT code, 7 runs (54 to 144 atoms): 74 to 685 s each on 16 vCPUs (AMD EPYC, Intel Xeon).", "r²SCAN+rVV10 single point of a slab in our DFT code, 7 runs (54 to 144 atoms): 31 to 422 s each on 16 vCPUs (AMD EPYC, Intel Xeon)."]}